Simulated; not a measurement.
{"material": "Fm-3m ZrN(100) on Imm2 SrSi₆N₈(100)", "family": "metals on semiconductors and insulators", "design": {"substrate": "SrSi6N8", "film": "ZrN", "fit": 1}, "method": "One abrupt interface between two stoichiometric slabs in vacuum, at 0 K, with the film strained to the substrate. Indices are on the axes of each space group's standard setting. Each crystal was relaxed beforehand in r²SCAN+rVV10 in VASP. The learned potential PET-MAD ranked its faces and endings, and with D3 chose the arrangement, and but for magnetic metals and some other magnets set the film's thinning and inner displacements and each slab's far face, which DFT holds as they are. r²SCAN+rVV10 in our DFT code (PAW, 480 eV, dipole correction) relaxed up to 6 Å on each side of the interface, and the same atoms of each slab alone, for up to three pairs of endings. The values are those of the pair with the highest work of separation less the cost of its two cuts, which is the potential's less what the bare slabs gain in DFT. Band edges are those of the unstrained bulk crystals in HSE06, plus any spin–orbit shift from r²SCAN in VASP, lined up by the atoms' potentials in each slab's middle, and followed to the interface along any field there.", "check_against_measurements": {"summary": "The barriers were compared with published measurements on 249 pairs, whatever face was measured and with a pair's two barriers related by its measured gap, and were 0.45 eV off for electrons and 0.53 for holes (root mean square), with the largest misses on wide gaps. Their differences between two substrates under one metal beat predicting none, though for electrons only narrowly without the gaps of over 5 eV, but those between two metals on one substrate didn't: they were 0.44 eV off against 0.38, though 70% of those measured at 0.2 eV or more had the right sign. The works were compared with those of 62 pairs, mostly from liquid drops on ceramics or glass and then raised by 28% (the median by which the solid metals' calculated surface energies exceed their liquids' measured surface tensions), and were 0.76 J/m² too high on average, most of all on nitrides, SiC and diamond, and their differences were worse than predicting none (1.04 against 0.54 J/m²). The dipole is unchecked. Where two metals' barriers were calculated to differ by 0.65 eV or more, the measured difference was typically a third of that, so a ranking of metals is the calculation's, and may not hold in real contacts. The 25 electron barriers that were calculated at 0.6 eV or less, with 1.5 eV or more for holes, were 0.5 eV too low on average. About a fifth of the library was added after this comparison: most of its magnets, ordered alloys and semimetals, every crystal of over 24 atoms, and those with Pr, Nd or a noble gas. Eleven electron barriers with those metals, seven of them Cr's, were then 0.77 eV off, or 0.43 without Cr on BN, which was 2.2 eV too low. Three more were stopped unfinished.", "properties": {"electron barrier": {"bar": "missed, with an error in a change of substrate of 0.63 eV, against a bar of 0.40 and 1.31 for predicting no change", "least_change_taken_as_resolved": "0.65 eV"}, "hole barrier": {"bar": "missed, with an error in a change of substrate of 0.80 eV, against a bar of 0.40 and 1.71 for predicting no change", "least_change_taken_as_resolved": "0.8 eV"}}, "failed": {"a barrier's change between two metals on one substrate": "an error of 0.44 eV, against a bar of 0.40 and 0.38 for predicting no change", "work of separation": "an error in a change of 1.04 J/m², against a bar of 0.45 and 0.54 for predicting no change"}}, "known_limit": "Against measurements of liquid metals on crystals with a gap, this method's works of separation did worse than predicting no change. They are those of ideal, clean faces, and can be many times the measured ones, above all on diamond, SiC and nitrides. Our DFT code often warns that a k-mesh, which is shifted off Γ, lacks the crystal's symmetry. For 107 bulk crystals with that warning, the HSE06 gaps were within 0.1 eV of VASP's. Its effect on the slabs is untested.", "warnings": ["Nothing tests how far the two crystals would react in time, or whether this interface could be grown. Other faces, endings or oxygen contents can give very different values."], "caution": "Some of these results are doubtful; see the notes after them.", "substrate": {"formula": "SrSi6N8", "space_group": "Imm2", "lattice_lengths_A": [7.863, 9.268, 4.807], "face": "(100)", "cells_in_the_ending": 1, "outer_planes_before_relaxing": "N, Si₂N₂ at 0.8 Å, SrSi₂N₂ at 2.3 Å (the cut goes through a plane of Si₂N₃, and leaves it partly filled, with N)", "on_the_relaxed_bare_face": "each element's outermost atom lies at a depth of 0.0 Å for N, 0.8 Å for Si and 2.4 Å for Sr", "hse06_gap_eV": 4.44, "r2scan_rvv10_gap_without_spin_orbit_coupling_eV": 3.67, "spin_orbit_coupling_included": true, "bare_ionisation_energy_eV": 7.42, "bare_electron_affinity_eV": 2.98}, "film": {"formula": "ZrN", "space_group": "Fm-3m", "lattice_lengths_A": [4.58, 4.58, 4.58], "face": "(100)", "cells_in_the_ending": 1, "outer_planes_before_relaxing": "ZrN, ZrN at 2.3 Å", "on_the_relaxed_bare_face": "each element's outermost atom lies at a depth of 0.0 Å for N and 0.1 Å for Zr", "note": "The lattice lengths are the unstrained crystal's, and the bare levels the strained film's.", "bare_work_function_eV": 2.22}, "fit": "4 cells of ZrN(100) on 1 of SrSi₆N₈(100), with [001] along [001], in 44.6 Å² and 123 atoms; the film is strained by +5.0% and +1.2% in the plane and −0.9% along its normal", "values": {"electron_barrier_eV": 1.22, "hole_barrier_eV": 3.22, "work_of_separation_J_per_m2": 2.49, "shortest_distance_across_A": 1.81, "interface_dipole_eV": -1.98}, "standard_errors": {}, "definitions": {"electron_barrier_eV": "The substrate's conduction edge less the Fermi level.", "hole_barrier_eV": "The Fermi level less the substrate's valence edge.", "work_of_separation_J_per_m2": "The energy to part the interface into two relaxed slabs, with the film still strained.", "shortest_distance_across_A": "The shortest distance between an atom of the substrate and one of the film.", "interface_dipole_eV": "How far joining raises the film's levels against the substrate's, from where a common vacuum level puts them."}, "search": ["the learned potential PET-MAD, with D3's dispersion, relaxed 32 placings, and has a work of separation of 2.65 J/m² for this one", "SrSi₆N₈ ends, before relaxing and in one cell of its face, in N, Si₂N₂ at 0.8 Å, SrSi₂N₂ at 2.3 Å (the cut goes through a plane of Si₂N₃, and leaves it partly filled, with N)", "ZrN ends, before relaxing and in one cell of its face, in ZrN, ZrN at 2.3 Å"], "other_endings": [], "bonding": "shortest distance across 1.81 Å (N–Si, the film's atom first); contacts within 1.17 times their covalent radii and 0.7 Å of both atoms' shortest: N–Si 4.5 per nm² at 1.81 Å, Zr–N 6.7 per nm² at 2.08–2.21 Å, Zr–Sr 2.2 per nm² at 4.10 Å", "structure": {"cell_A": [[4.807, 0.0, 0.0], [0.0, 9.268, 0.0], [0.0, 0.0, 46.08]], "symbols": "N Si Si N N Sr Si Si N N N N Si Si N N Si Si N N Sr Si Si N N N N Si Si N N Si Si N N Sr Si Si N N N N Si Si N N Si Si N N Sr Si Si N N N N Si Si N N Si Si N N Sr Si Si N N N N Si Si N Zr N Zr N Zr N Zr N Zr N Zr N Zr N Zr N Zr N Zr N Zr N Zr N Zr N Zr N Zr N Zr N Zr N Zr N Zr N Zr N Zr N Zr N Zr N Zr N", "substrate_atoms": 75, "positions_from_the_learned_potential_A": [[0.35, 4.64, 6.56], [4.59, 3.32, 7.36], [4.58, 5.95, 7.36], [3.15, 2.55, 7.38], [3.15, 6.73, 7.38], [4.74, 9.26, 9.02], [2.37, 5.91, 8.66], [2.37, 3.36, 8.66], [0.7, 6.42, 8.75], [0.7, 2.85, 8.74], [3.06, 6.45, 10.2], [3.06, 2.81, 10.2], [4.77, 6.13, 10.35], [4.76, 3.14, 10.35], [2.62, 9.27, 10.38], [0.31, 4.63, 11.01], [2.35, 7.76, 11.1], [2.35, 1.51, 11.1], [0.64, 7.45, 11.26], [0.64, 1.81, 11.25], [2.4, 4.63, 12.69], [4.72, 1.18, 12.69], [4.72, 8.09, 12.69], [3.05, 1.7, 12.69], [3.05, 7.57, 12.69], [0.65, 1.83, 14.12], [0.65, 7.44, 14.12], [2.35, 1.49, 14.29], [2.35, 7.78, 14.29], [0.27, 4.63, 14.33], [2.67, 0.0, 14.99], [4.75, 3.15, 15.02], [4.75, 6.12, 15.02], [3.05, 2.81, 15.19], [3.05, 6.46, 15.19], [4.81, 0.0, 16.62], [2.31, 5.81, 16.62], [2.31, 3.46, 16.62], [0.65, 6.34, 16.62], [0.65, 2.93, 16.62], [3.05, 6.46, 18.06], [3.05, 2.81, 18.06], [4.75, 6.12, 18.22], [4.75, 3.15, 18.22], [2.67, 0.0, 18.26], [0.27, 4.63, 18.92], [2.35, 7.78, 18.96], [2.35, 1.49, 18.96], [0.65, 7.44, 19.12], [0.65, 1.83, 19.12], [2.4, 4.63, 20.56], [4.72, 1.18, 20.56], [4.72, 8.09, 20.56], [3.05, 1.7, 20.56], [3.05, 7.57, 20.56], [0.65, 1.84, 21.98], [0.64, 7.42, 21.98], [2.36, 1.51, 22.14], [2.35, 7.75, 22.14], [0.36, 4.63, 22.43], [2.6, 9.27, 22.84], [4.77, 3.11, 22.97], [4.77, 6.15, 22.97], [3.07, 2.79, 23.09], [3.07, 6.47, 23.08], [0.08, 9.27, 23.97], [2.31, 5.9, 24.58], [2.31, 3.36, 24.58], [0.71, 6.64, 24.53], [0.71, 2.62, 24.53], [3.08, 6.69, 25.91], [3.08, 2.57, 25.91], [4.71, 6.27, 26.02], [4.71, 2.99, 26.02], [0.19, 4.63, 26.21], [0.36, 2.31, 39.35], [0.36, 9.26, 39.52], [2.76, 2.31, 37.18], [0.36, 2.31, 37.22], [0.36, 2.31, 34.93], [0.36, 4.63, 34.93], [2.76, 2.31, 32.66], [0.36, 2.31, 32.66], [0.35, 2.31, 30.41], [2.76, 2.31, 30.35], [2.7, 2.25, 28.01], [0.39, 2.3, 27.66], [0.36, 6.95, 39.35], [0.36, 4.63, 39.52], [2.76, 6.95, 37.18], [0.36, 6.95, 37.22], [0.36, 6.95, 34.93], [0.36, 9.26, 34.93], [2.76, 6.95, 32.66], [0.36, 6.95, 32.66], [0.35, 6.95, 30.41], [2.76, 6.95, 30.35], [2.71, 7.01, 28.02], [0.39, 6.96, 27.66], [2.76, 4.63, 39.35], [2.76, 2.31, 39.52], [0.36, 4.63, 37.18], [2.76, 4.63, 37.22], [2.76, 4.63, 34.93], [2.76, 6.95, 34.93], [0.36, 4.63, 32.66], [2.76, 4.63, 32.66], [2.8, 4.63, 30.42], [0.36, 4.63, 30.45], [0.53, 4.63, 28.25], [2.66, 4.63, 28.29], [2.76, 9.26, 39.35], [2.76, 6.95, 39.52], [0.36, 9.26, 37.18], [2.76, 9.26, 37.22], [2.76, 9.26, 34.93], [2.76, 2.31, 34.93], [0.36, 9.26, 32.66], [2.76, 9.26, 32.66], [2.75, 9.26, 30.38], [0.35, 9.26, 30.36], [0.35, 9.27, 28.22], [2.74, 9.26, 28.09]], "relaxed_positions_A": [[0.35, 4.64, 6.56], [4.59, 3.32, 7.36], [4.58, 5.95, 7.36], [3.15, 2.55, 7.38], [3.15, 6.73, 7.38], [4.74, 9.26, 9.02], [2.37, 5.91, 8.66], [2.37, 3.36, 8.66], [0.7, 6.42, 8.75], [0.7, 2.85, 8.74], [3.06, 6.45, 10.2], [3.06, 2.81, 10.2], [4.77, 6.13, 10.35], [4.76, 3.14, 10.35], [2.62, 9.27, 10.38], [0.31, 4.63, 11.01], [2.35, 7.76, 11.1], [2.35, 1.51, 11.1], [0.64, 7.45, 11.26], [0.64, 1.81, 11.25], [2.4, 4.63, 12.69], [4.72, 1.18, 12.69], [4.72, 8.09, 12.69], [3.05, 1.7, 12.69], [3.05, 7.57, 12.69], [0.65, 1.83, 14.12], [0.65, 7.44, 14.12], [2.35, 1.49, 14.29], [2.35, 7.78, 14.29], [0.27, 4.63, 14.33], [2.67, 0.0, 14.99], [4.75, 3.15, 15.02], [4.75, 6.12, 15.02], [3.05, 2.81, 15.19], [3.05, 6.46, 15.19], [4.81, 0.0, 16.62], [2.31, 5.81, 16.62], [2.31, 3.46, 16.62], [0.65, 6.34, 16.62], [0.65, 2.93, 16.62], [3.05, 6.46, 18.06], [3.05, 2.81, 18.06], [4.75, 6.12, 18.22], [4.75, 3.15, 18.22], [2.67, 0.0, 18.26], [0.27, 4.63, 18.92], [2.35, 7.78, 18.96], [2.35, 1.49, 18.96], [0.65, 7.44, 19.12], [0.65, 1.83, 19.12], [2.4, 4.63, 20.56], [4.72, 1.18, 20.56], [4.72, 8.09, 20.56], [3.05, 1.7, 20.56], [3.05, 7.57, 20.56], [0.65, 1.83, 21.97], [0.65, 7.44, 21.97], [2.36, 1.52, 22.16], [2.36, 7.75, 22.16], [0.36, 4.63, 22.37], [2.63, 9.27, 22.85], [4.77, 3.12, 22.96], [4.77, 6.15, 22.96], [3.06, 2.82, 23.06], [3.06, 6.45, 23.07], [0.05, 9.27, 24.12], [2.31, 5.88, 24.58], [2.31, 3.38, 24.58], [0.71, 6.62, 24.5], [0.71, 2.65, 24.5], [3.08, 6.7, 25.88], [3.08, 2.57, 25.88], [4.71, 6.27, 26.03], [4.71, 3.0, 26.03], [0.2, 4.63, 26.2], [0.37, 2.32, 39.33], [0.37, 9.27, 39.5], [2.78, 2.32, 37.16], [0.37, 2.31, 37.2], [0.37, 2.32, 34.91], [0.37, 4.63, 34.91], [2.78, 2.32, 32.64], [0.37, 2.32, 32.64], [0.38, 2.32, 30.44], [2.78, 2.31, 30.34], [2.7, 2.26, 28.04], [0.39, 2.3, 27.62], [0.37, 6.95, 39.33], [0.37, 4.63, 39.5], [2.78, 6.95, 37.16], [0.37, 6.95, 37.2], [0.37, 6.95, 34.91], [0.37, 9.27, 34.91], [2.78, 6.95, 32.64], [0.37, 6.95, 32.64], [0.38, 6.94, 30.44], [2.78, 6.96, 30.34], [2.7, 7.01, 28.04], [0.39, 6.97, 27.62], [2.78, 4.63, 39.33], [2.78, 2.31, 39.5], [0.37, 4.63, 37.16], [2.78, 4.63, 37.2], [2.78, 4.63, 34.91], [2.78, 6.95, 34.91], [0.37, 4.63, 32.64], [2.78, 4.63, 32.64], [2.8, 4.63, 30.42], [0.36, 4.63, 30.44], [0.52, 4.63, 28.26], [2.68, 4.63, 28.29], [2.78, 9.27, 39.33], [2.78, 6.95, 39.5], [0.37, 9.27, 37.16], [2.78, 9.27, 37.2], [2.78, 9.27, 34.91], [2.78, 2.32, 34.91], [0.37, 9.27, 32.64], [2.78, 9.27, 32.64], [2.75, 9.27, 30.41], [0.35, 9.27, 30.32], [0.37, 9.27, 28.2], [2.75, 9.27, 28.12]], "largest_force_eV_per_A": 0.052}, "notes_on_the_results": {"warnings": ["SrSi₆N₈'s bare levels, and so the dipole, are those of its partly filled plane, and may be far from a real surface's. So may the line-up, where the crystals hardly bond."]}, "run_times": ["structure search with the learned potential PET-MAD and D3 (123 atoms): 244 s on 16 vCPUs (Intel Xeon).", "r²SCAN+rVV10 potentials and edges of a bulk crystal in our DFT code (15 atoms): 15 s on 16 vCPUs (Intel Xeon).", "HSE06 band edges of a bulk crystal in our DFT code (15 atoms): 12 s on 16 vCPUs (AMD EPYC).", "r²SCAN+rVV10 relaxation of a slab in our DFT code, 3 runs (48 to 123 atoms): 54 to 790 s each on 16 vCPUs (AMD EPYC, Intel Xeon).", "r²SCAN+rVV10 single point of a slab in our DFT code, 3 runs (48 to 123 atoms): 56 to 479 s each on 16 vCPUs (Intel Xeon)."]}